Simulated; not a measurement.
{"formula": "FrNaPbF6", "space_group": "P312", "property": "orbital make-up of the electronic states", "method": {"name": "r²SCAN, with Löwdin's projections of the states", "program": "our DFT code", "known_error": "In our tests on 61 crystals, our DFT code and VASP agreed within 0.05 eV on a centre and 1 point on a share nine times in ten, but another choice of orbitals often changes a share by 10 to 60% of itself, and typically moves a centre by 0.1 eV, or by 0.3 for an early metal's d and 0.7 for a metal's p."}, "notes": ["Our DFT code projects the states on free atoms' orbitals, made orthogonal by Löwdin's method, and our own script averages over energy, so counts and shares are approximate.", "A shell's centre is the mean energy of the middle 80% of its filled states, over all its element's atoms, and its marks are the means around their 10% and 90% points. Its count includes its share of the bonds, so a formally empty shell has one too.", "What a shell has below the lowest energy that is counted, as in the 2s bands of N, O and F, is left out, so its count can be short.", "Energies are from the valence-band top, and states are counted down to −12 eV, or −17 for Pb 6s. A shell may have gaps between its marks, so its centre is a mean and needn't be a level. Weight in a distant band can pull a mark far out, and the centre too.", "The shares of the highest filled and the lowest empty state are means over any states that are degenerate with them. Those within 0.3 eV can differ, since a flatter band nearby can outweigh that state.", "The rest of the states lies in shells that aren't named, such as most elements' outer s, or in no orbital, as between the atoms. Most metals' empty p shells aren't projected on, so their neighbours' counts and shares take in part of that weight.", "These states are calculated without spin–orbit coupling, which would split Pb 6p.", "The remaining notes are on the crystal's structure and ground state.", "Nearly all the compounds of Fr from which the hull is built are copies of like elements' compounds, so a missing competing phase is likelier than usual.", "The gap of a halide in r²SCAN is typically 25 to 35% too narrow, by our tests.", "With spin–orbit coupling a gap in r²SCAN is usually too narrow, so it needn't be nearer the real one than the gap without."], "structure": {"cell": {"a": 5.938, "c": 6.505}, "sites": [["Fr", "1a", 0, 0, 0], ["Na", "1d", "1/3", "2/3", 0.5], ["Pb", "1f", "2/3", "1/3", 0.5], ["F", "6l", 0.3981, 0.0285, 0.6815]], "relaxed_in": "r²SCAN", "starting_structure": "a guess, made by putting other elements into another crystal's structure, with its cell estimated from like compounds, by learned potentials and a fit to DFT's volumes"}, "values": {"filled_shells": {"Pb 6s": {"electrons_per_atom": 0.8, "centre_eV": -5.52, "lower_mark_eV": -5.5, "upper_mark_eV": -5.5}, "Pb 6p": {"electrons_per_atom": 0.7, "centre_eV": -2.21, "lower_mark_eV": -2.8, "upper_mark_eV": -1.6}, "F 2p": {"electrons_per_atom": 5.6, "centre_eV": -0.89, "lower_mark_eV": -2.6, "upper_mark_eV": -0.2}}, "shares_within_0.3_eV_of_the_valence_band_top_percent": {"F 2p": 91, "the rest": 9}, "shares_within_0.3_eV_of_the_conduction_band_bottom_percent": {"Pb 6s": 40, "F 2p": 39, "the rest": 21}, "shares_of_the_highest_filled_state_percent": {"F 2p": 84, "the rest": 16}, "shares_of_the_lowest_empty_state_percent": {"F 2p": 35, "Pb 6s": 35, "the rest": 29}}, "ground_state": {"method": "r²SCAN", "program": "our DFT code", "energy_above_hull_meV_per_atom": 23, "magnetic_order": "none"}, "run_times": {"this_property": ["Our DFT code, r²SCAN single point with density of states (9 atoms, 100 k-points, 1,089-point k-mesh for the density of states): 35 s on 16 vCPUs (Intel Xeon)."]}}